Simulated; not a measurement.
{"formula": "LaCoPdAs2", "space_group": "P4/nmm", "property": "magnetic ground state among collinear orders", "method": {"name": "r²SCAN", "program": "dft", "known_error": "On metals of V to Ni other than oxides and halides in our tests, it told rightly whether a magnet has a net moment or is an antiferromagnet in 82 of 96, made strong magnets' net moments 14% too large on average, and gave moments to 13 of 22 that have no magnetic order. Its competing phases and elements may have used any of our builds. Put on one zero, their energies agreed within 0.13 meV per atom in nine of ten, but about one magnetic run in fifty ended in another state."}, "values": {"magnetic_order": "none", "kind_of_order_is_decided_in_this_method": true, "net_moment_μB_per_formula_unit": 0.0}, "structure": {"origin_choice": 2, "cell": {"a": 4.311, "c": 9.621}, "sites": [["La", "2c", 0.25, 0.25, 0.2575], ["Co", "2c", 0.25, 0.25, 0.6027], ["Pd", "2a", 0.75, 0.25, 0], ["As", "2b", 0.75, 0.25, 0.5], ["As", "2c", 0.25, 0.25, 0.8461]], "relaxed_in": "r²SCAN", "starting_structure": "a guess, made by putting other elements into another crystal's structure, and relaxing or resizing it with learned potentials"}, "ground_state": {"method": "r²SCAN", "program": "dft", "energy_above_hull_meV_per_atom": 0}, "notes_on_the_results": {"notes": ["No lower state came from starting with parallel or opposed spins."]}}